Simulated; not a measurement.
{"series": "Thermal ALD from Cu(P(CH3)3)(acac) and Al(C2H5)3", "what_changes": "the film or its face", "about": "These values are gathered from the members' own records, and the series may have further members that aren't given here. A pair of members is compared in the methods that have both. The methods disagree on it if two put it in opposite orders, each by more than any stated margin, and it's otherwise too close to tell if one is within that margin. Signs are counted likewise. A percentage is null where the mean size is within the margin. Agreement between methods doesn't show that they're right.", "quantities": [{"quantity": "the lowest temperature at which the precursor by itself goes on depositing its metal, or a carbide, nitride, oxide or phosphide of it, in K", "methods_and_checks": ["Our own mean-field simulations of thermal ALD on one face of the film, every 25 °C from 50 to 650 °C, with rate constants from plane-wave DFT: rev-vdW-DF2's structures and vibrations, and each functional's single points. Doses are 10 Pa of the precursor for 2 s and 100 Pa of each co-reactant for 10 s. optB88-vdW is close kin to rev-vdW-DF2, and RPBE has no dispersion, which can give a molecule a false barrier to landing. The model has only the film's own surface and buries free carbon only where a quantity says so, so it can miss the decomposition that ends a real window. It assumes that by-products never return, so that an uphill cycle can run, that a dose of Si or B limits itself, and that just one layer of a compound film can react in a cycle, and mixes freely. It also assumes that H and a co-reactant's own species don't crowd the precursor's, though in DFT's layers they do. Many windows rest on that, so a note gives rev-vdW-DF2's value with shared crowding where it differs. Each cycle has its own list of steps, whose choice can change a carbon-bearing precursor's growth hundreds of times, and decide whether there is any. A full layer can jam, since a step's products need their whole size in it, which can give a false lack of growth. Growth can be very sensitive to those sizes: making one residue 7% smaller cut one cycle's a hundredfold, and giving fragments that differ only in H their own sizes, in place of one, moved some onsets by over 200 K, in several functionals alike. Growth counts as the film's where it's near its composition, the precursor doesn't go on depositing with its residues, and no one foreign solid stays favoured, with over one atom a nm² of its foreign elements on the face, through all the doses (in unlimited growth, the precursor's) of the last cycle, or of most of the last ones where they swing. One usually is after some dose, so a real film may be impure. Growth doesn't count as self-limited where a longer dose of the precursor, or of a co-reactant with Al or Zn, was found to raise the deposit steeply, to several layers. All four functionals put every checked deposition from a halide, a carbonyl or RuO4 too far uphill, by about half of its enthalpy's mean size, so a lack of growth, or etching, may be false even where they agree. This model missed our pass mark against published processes (70% of each outcome right, and temperatures within 50 K, better than guessing their median and 75% in order). So did an earlier version, whose cases guided its changes. It ran at its own doses, on flat faces, and is fitted to no case, but wasn't built blind to any. Growth counted, self-limited or not, at any temperature that the paper tried, unless one foreign solid stayed favoured. The figures are rev-vdW-DF2's. Its new cases are too few for a pass. Of 6 processes that grew the metal, it grew it in 3, but all of those are just old cases with one more dose. In 6 that grew an oxide or a nitride, it grew no metal, but nothing else either. For 7 precursors, its temperatures of decomposition were a mean 219 K from the published ones (42% of the absolute temperature; +162 K with its sign), or 120 K (23%; +40 K) if their carbon can become graphite, against 85 K for guessing their median. Many of the published ones are only upper bounds, and one is disputed. On the old cases, which are no test of the changes, it grew the metal in 19 of the 24 that did (RPBE in 4, and rev-vdW-DF2 in 2 if every adsorbate crowds every other), and wrongly in 3 of the 11 that didn't. It was off by 78 K (16%; +58 K) in 18 lowest reported temperatures of growth, against 47 K for guessing, and by 267 K (50%; +255 K) in 8 of decomposition, or 126 K (24%; +37 K) with graphite, against 86 K. Temperatures outside 50 to 650 °C count as those ends, and without graphite 9 of the 15 precursors didn't decompose below 650 °C. Most of the processes that grew the metal burn the ligands of Ru, Rh or Ir, and none confirms the model's growth from a chloride, or of a silicide or an aluminide. The model also missed our pass mark on published processes for Co, Cu, Ni, Pt, W and four nitrides, with no silicide or aluminide among them. They were listed beforehand, but the model was then changed after runs on closely related cycles, and a few weren't calculated. In rev-vdW-DF2 it grew the metal in 13 of 15 that did (7 if every adsorbate crowds every other, and 4 in RPBE), though two of those were only a Cu precursor's own decomposition. The count stayed at 13 until more of nitrogen's steps were added, which made it 14, but that came after these results had been seen, so the gain is no test. It grew the metal in just 2 of 12 more that had been set aside as poorer tests. It grew a conducting nitride in 2 of 10 that did, and only from 450 °C. Of 28 that gave an oxide, another nitride or nothing, it wrongly grew the conductor in 11 (4 with that crowding), and nothing in 14. With O₂ or O₃ as the only co-reactant, all 12 processes of Co, Cu, Ni and W really gave oxides, but it gave the metal in 7. It was off by a mean 122 K (23% of the absolute temperature; +89 K with its sign) in 11 lowest reported temperatures of growth, most of all on the nitrides, against 79 K for guessing their median. In 11 temperatures of decomposition, many only bounds and none on Cu or Ni, it was off by 264 K (51%; +264 K), or 135 K (26%; +84 K) with graphite, against 66 K. Those figures count as 650 °C the 2 that didn't grow below that, and the 7 that didn't decompose (1 with graphite)."], "members": [{"member": "η₂-CuAl(001)", "note": "No temperature can be given in rev-vdW-DF2, r²SCAN+rVV10 and optB88-vdW. Any metal from the precursor by itself grows at this compound face's rates, though it would soon cover the face, so such growth may be false. The precursor's carbon has no sink in the model's main runs, so any that stays shuts the face, and limits the growth by assumption. A lack of deposition by the precursor alone, or a window's upper end, is therefore no sign that it's stable. In the other limit, if its carbon can also become graphite with no barrier, which may be too easy, the precursor alone still stops up to 650 °C in rev-vdW-DF2. Other residues, or fragments that don't reach bare C, can still shut the face, so that is no sign of stability either. Near or below the simulated amounts of O*, DFT's layers rebuild the face or react, so their saturation is unsure, and a real face may go on reacting.", "RPBE": 898.0}, {"member": "θ-CuAl₂(001)", "note": "No temperature can be given in rev-vdW-DF2, r²SCAN+rVV10, optB88-vdW and RPBE. As the precursor lands, a ligand already lets go of much of its hold on the metal, so its binding includes that, and its first barriers aren't those of the whole molecule. Whether a search finds such a form is partly chance, and can make similar precursors' binding differ by over 2 eV. The precursor's carbon has no sink in the model's main runs, so any that stays shuts the face, and limits the growth by assumption. A lack of deposition by the precursor alone, or a window's upper end, is therefore no sign that it's stable. In the other limit, if its carbon can also become graphite with no barrier, which may be too easy, the precursor alone still stops up to 650 °C in rev-vdW-DF2. Other residues, or fragments that don't reach bare C, can still shut the face, so that is no sign of stability either. Near or below the simulated amounts of O*, DFT's layers rebuild the face or react, so their saturation is unsure, and a real face may go on reacting."}, {"member": "θ-CuAl₂(101)", "note": "With shared crowding, 923 K. Any metal from the precursor by itself grows at this compound face's rates, though it would soon cover the face, so such growth may be false. As the precursor lands, a ligand already lets go of much of its hold on the metal, so its binding includes that, and its first barriers aren't those of the whole molecule. Whether a search finds such a form is partly chance, and can make similar precursors' binding differ by over 2 eV. The precursor's carbon has no sink in the model's main runs, so any that stays shuts the face, and limits the growth by assumption. A lack of deposition by the precursor alone, or a window's upper end, is therefore no sign that it's stable. In the other limit, if its carbon can also become graphite with no barrier, which may be too easy, the precursor alone still stops up to 650 °C in rev-vdW-DF2. Other residues, or fragments that don't reach bare C, can still shut the face, so that is no sign of stability either. Near or below the simulated amounts of Cu* and O*, DFT's layers rebuild the face or react, so their saturation is unsure, and a real face may go on reacting.", "rev-vdW-DF2": 848.0, "r²SCAN+rVV10": 923.0, "optB88-vdW": 873.0, "RPBE": 873.0}]}, {"quantity": "the lowest temperature at which one dose of the precursor by itself leaves a C atom a nm² in broken ligands, in K", "methods_and_checks": ["Our own mean-field simulations of thermal ALD on one face of the film, every 25 °C from 50 to 650 °C, with rate constants from plane-wave DFT: rev-vdW-DF2's structures and vibrations, and each functional's single points. Doses are 10 Pa of the precursor for 2 s and 100 Pa of each co-reactant for 10 s. optB88-vdW is close kin to rev-vdW-DF2, and RPBE has no dispersion, which can give a molecule a false barrier to landing. The model has only the film's own surface and buries free carbon only where a quantity says so, so it can miss the decomposition that ends a real window. It assumes that by-products never return, so that an uphill cycle can run, that a dose of Si or B limits itself, and that just one layer of a compound film can react in a cycle, and mixes freely. It also assumes that H and a co-reactant's own species don't crowd the precursor's, though in DFT's layers they do. Many windows rest on that, so a note gives rev-vdW-DF2's value with shared crowding where it differs. Each cycle has its own list of steps, whose choice can change a carbon-bearing precursor's growth hundreds of times, and decide whether there is any. A full layer can jam, since a step's products need their whole size in it, which can give a false lack of growth. Growth can be very sensitive to those sizes: making one residue 7% smaller cut one cycle's a hundredfold, and giving fragments that differ only in H their own sizes, in place of one, moved some onsets by over 200 K, in several functionals alike. Growth counts as the film's where it's near its composition, the precursor doesn't go on depositing with its residues, and no one foreign solid stays favoured, with over one atom a nm² of its foreign elements on the face, through all the doses (in unlimited growth, the precursor's) of the last cycle, or of most of the last ones where they swing. One usually is after some dose, so a real film may be impure. Growth doesn't count as self-limited where a longer dose of the precursor, or of a co-reactant with Al or Zn, was found to raise the deposit steeply, to several layers. All four functionals put every checked deposition from a halide, a carbonyl or RuO4 too far uphill, by about half of its enthalpy's mean size, so a lack of growth, or etching, may be false even where they agree. This model missed our pass mark against published processes (70% of each outcome right, and temperatures within 50 K, better than guessing their median and 75% in order). So did an earlier version, whose cases guided its changes. It ran at its own doses, on flat faces, and is fitted to no case, but wasn't built blind to any. Growth counted, self-limited or not, at any temperature that the paper tried, unless one foreign solid stayed favoured. The figures are rev-vdW-DF2's. Its new cases are too few for a pass. Of 6 processes that grew the metal, it grew it in 3, but all of those are just old cases with one more dose. In 6 that grew an oxide or a nitride, it grew no metal, but nothing else either. For 7 precursors, its temperatures of decomposition were a mean 219 K from the published ones (42% of the absolute temperature; +162 K with its sign), or 120 K (23%; +40 K) if their carbon can become graphite, against 85 K for guessing their median. Many of the published ones are only upper bounds, and one is disputed. On the old cases, which are no test of the changes, it grew the metal in 19 of the 24 that did (RPBE in 4, and rev-vdW-DF2 in 2 if every adsorbate crowds every other), and wrongly in 3 of the 11 that didn't. It was off by 78 K (16%; +58 K) in 18 lowest reported temperatures of growth, against 47 K for guessing, and by 267 K (50%; +255 K) in 8 of decomposition, or 126 K (24%; +37 K) with graphite, against 86 K. Temperatures outside 50 to 650 °C count as those ends, and without graphite 9 of the 15 precursors didn't decompose below 650 °C. Most of the processes that grew the metal burn the ligands of Ru, Rh or Ir, and none confirms the model's growth from a chloride, or of a silicide or an aluminide. The model also missed our pass mark on published processes for Co, Cu, Ni, Pt, W and four nitrides, with no silicide or aluminide among them. They were listed beforehand, but the model was then changed after runs on closely related cycles, and a few weren't calculated. In rev-vdW-DF2 it grew the metal in 13 of 15 that did (7 if every adsorbate crowds every other, and 4 in RPBE), though two of those were only a Cu precursor's own decomposition. The count stayed at 13 until more of nitrogen's steps were added, which made it 14, but that came after these results had been seen, so the gain is no test. It grew the metal in just 2 of 12 more that had been set aside as poorer tests. It grew a conducting nitride in 2 of 10 that did, and only from 450 °C. Of 28 that gave an oxide, another nitride or nothing, it wrongly grew the conductor in 11 (4 with that crowding), and nothing in 14. With O₂ or O₃ as the only co-reactant, all 12 processes of Co, Cu, Ni and W really gave oxides, but it gave the metal in 7. It was off by a mean 122 K (23% of the absolute temperature; +89 K with its sign) in 11 lowest reported temperatures of growth, most of all on the nitrides, against 79 K for guessing their median. In 11 temperatures of decomposition, many only bounds and none on Cu or Ni, it was off by 264 K (51%; +264 K), or 135 K (26%; +84 K) with graphite, against 66 K. Those figures count as 650 °C the 2 that didn't grow below that, and the 7 that didn't decompose (1 with graphite)."], "members": [{"member": "η₂-CuAl(001)", "note": "Perhaps lower in rev-vdW-DF2, r²SCAN+rVV10, optB88-vdW and RPBE. Any metal from the precursor by itself grows at this compound face's rates, though it would soon cover the face, so such growth may be false. The precursor's carbon has no sink in the model's main runs, so any that stays shuts the face, and limits the growth by assumption. A lack of deposition by the precursor alone, or a window's upper end, is therefore no sign that it's stable. In the other limit, if its carbon can also become graphite with no barrier, which may be too easy, the precursor alone still stops up to 650 °C in rev-vdW-DF2. Other residues, or fragments that don't reach bare C, can still shut the face, so that is no sign of stability either. Near or below the simulated amounts of O*, DFT's layers rebuild the face or react, so their saturation is unsure, and a real face may go on reacting.", "rev-vdW-DF2": 323.0, "r²SCAN+rVV10": 323.0, "optB88-vdW": 323.0, "RPBE": 323.0}, {"member": "θ-CuAl₂(001)", "note": "Perhaps lower in rev-vdW-DF2, r²SCAN+rVV10, optB88-vdW and RPBE. As the precursor lands, a ligand already lets go of much of its hold on the metal, so its binding includes that, and its first barriers aren't those of the whole molecule. Whether a search finds such a form is partly chance, and can make similar precursors' binding differ by over 2 eV. The precursor's carbon has no sink in the model's main runs, so any that stays shuts the face, and limits the growth by assumption. A lack of deposition by the precursor alone, or a window's upper end, is therefore no sign that it's stable. In the other limit, if its carbon can also become graphite with no barrier, which may be too easy, the precursor alone still stops up to 650 °C in rev-vdW-DF2. Other residues, or fragments that don't reach bare C, can still shut the face, so that is no sign of stability either. Near or below the simulated amounts of O*, DFT's layers rebuild the face or react, so their saturation is unsure, and a real face may go on reacting.", "rev-vdW-DF2": 323.0, "r²SCAN+rVV10": 323.0, "optB88-vdW": 323.0, "RPBE": 323.0}, {"member": "θ-CuAl₂(101)", "note": "Perhaps lower in rev-vdW-DF2, r²SCAN+rVV10 and optB88-vdW. Any metal from the precursor by itself grows at this compound face's rates, though it would soon cover the face, so such growth may be false. As the precursor lands, a ligand already lets go of much of its hold on the metal, so its binding includes that, and its first barriers aren't those of the whole molecule. Whether a search finds such a form is partly chance, and can make similar precursors' binding differ by over 2 eV. The precursor's carbon has no sink in the model's main runs, so any that stays shuts the face, and limits the growth by assumption. A lack of deposition by the precursor alone, or a window's upper end, is therefore no sign that it's stable. In the other limit, if its carbon can also become graphite with no barrier, which may be too easy, the precursor alone still stops up to 650 °C in rev-vdW-DF2. Other residues, or fragments that don't reach bare C, can still shut the face, so that is no sign of stability either. Near or below the simulated amounts of Cu* and O*, DFT's layers rebuild the face or react, so their saturation is unsure, and a real face may go on reacting.", "rev-vdW-DF2": 323.0, "r²SCAN+rVV10": 323.0, "optB88-vdW": 323.0, "RPBE": 373.0}], "agreement": {"margin": 25.0, "all methods but RPBE": {"on_each_member's_sign": {"agree": 3, "disagree": 0}, "on_each_pair's_order": {"agree": 0, "disagree": 0, "too_close_to_tell": 3}}, "all methods": {"on_each_member's_sign": {"agree": 3, "disagree": 0}, "on_each_pair's_order": {"agree": 0, "disagree": 0, "too_close_to_tell": 3}}, "r²SCAN+rVV10 against rev-vdW-DF2": {"on_each_member's_sign": {"agree": 3, "disagree": 0}, "on_each_pair's_order": {"agree": 0, "disagree": 0, "too_close_to_tell": 3}, "mean_difference": 0.0, "mean_absolute_difference_as_percent_of_the_mean_size": 0.0, "mean_absolute_difference_in_changes_between_members_as_percent_of_their_mean_size": null}, "optB88-vdW against rev-vdW-DF2": {"on_each_member's_sign": {"agree": 3, "disagree": 0}, "on_each_pair's_order": {"agree": 0, "disagree": 0, "too_close_to_tell": 3}, "mean_difference": 0.0, "mean_absolute_difference_as_percent_of_the_mean_size": 0.0, "mean_absolute_difference_in_changes_between_members_as_percent_of_their_mean_size": null}, "RPBE against rev-vdW-DF2": {"on_each_member's_sign": {"agree": 3, "disagree": 0}, "on_each_pair's_order": {"agree": 0, "disagree": 0, "too_close_to_tell": 3}, "mean_difference": 16.7, "mean_absolute_difference_as_percent_of_the_mean_size": 5.2, "mean_absolute_difference_in_changes_between_members_as_percent_of_their_mean_size": null}}}, {"quantity": "the width of the film's window of self-limited growth up to 400 °C, in K (25 for each temperature in it)", "methods_and_checks": ["Our own mean-field simulations of thermal ALD on one face of the film, every 25 °C from 50 to 650 °C, with rate constants from plane-wave DFT: rev-vdW-DF2's structures and vibrations, and each functional's single points. Doses are 10 Pa of the precursor for 2 s and 100 Pa of each co-reactant for 10 s. optB88-vdW is close kin to rev-vdW-DF2, and RPBE has no dispersion, which can give a molecule a false barrier to landing. The model has only the film's own surface and buries free carbon only where a quantity says so, so it can miss the decomposition that ends a real window. It assumes that by-products never return, so that an uphill cycle can run, that a dose of Si or B limits itself, and that just one layer of a compound film can react in a cycle, and mixes freely. It also assumes that H and a co-reactant's own species don't crowd the precursor's, though in DFT's layers they do. Many windows rest on that, so a note gives rev-vdW-DF2's value with shared crowding where it differs. Each cycle has its own list of steps, whose choice can change a carbon-bearing precursor's growth hundreds of times, and decide whether there is any. A full layer can jam, since a step's products need their whole size in it, which can give a false lack of growth. Growth can be very sensitive to those sizes: making one residue 7% smaller cut one cycle's a hundredfold, and giving fragments that differ only in H their own sizes, in place of one, moved some onsets by over 200 K, in several functionals alike. Growth counts as the film's where it's near its composition, the precursor doesn't go on depositing with its residues, and no one foreign solid stays favoured, with over one atom a nm² of its foreign elements on the face, through all the doses (in unlimited growth, the precursor's) of the last cycle, or of most of the last ones where they swing. One usually is after some dose, so a real film may be impure. Growth doesn't count as self-limited where a longer dose of the precursor, or of a co-reactant with Al or Zn, was found to raise the deposit steeply, to several layers. All four functionals put every checked deposition from a halide, a carbonyl or RuO4 too far uphill, by about half of its enthalpy's mean size, so a lack of growth, or etching, may be false even where they agree. This model missed our pass mark against published processes (70% of each outcome right, and temperatures within 50 K, better than guessing their median and 75% in order). So did an earlier version, whose cases guided its changes. It ran at its own doses, on flat faces, and is fitted to no case, but wasn't built blind to any. Growth counted, self-limited or not, at any temperature that the paper tried, unless one foreign solid stayed favoured. The figures are rev-vdW-DF2's. Its new cases are too few for a pass. Of 6 processes that grew the metal, it grew it in 3, but all of those are just old cases with one more dose. In 6 that grew an oxide or a nitride, it grew no metal, but nothing else either. For 7 precursors, its temperatures of decomposition were a mean 219 K from the published ones (42% of the absolute temperature; +162 K with its sign), or 120 K (23%; +40 K) if their carbon can become graphite, against 85 K for guessing their median. Many of the published ones are only upper bounds, and one is disputed. On the old cases, which are no test of the changes, it grew the metal in 19 of the 24 that did (RPBE in 4, and rev-vdW-DF2 in 2 if every adsorbate crowds every other), and wrongly in 3 of the 11 that didn't. It was off by 78 K (16%; +58 K) in 18 lowest reported temperatures of growth, against 47 K for guessing, and by 267 K (50%; +255 K) in 8 of decomposition, or 126 K (24%; +37 K) with graphite, against 86 K. Temperatures outside 50 to 650 °C count as those ends, and without graphite 9 of the 15 precursors didn't decompose below 650 °C. Most of the processes that grew the metal burn the ligands of Ru, Rh or Ir, and none confirms the model's growth from a chloride, or of a silicide or an aluminide. The model also missed our pass mark on published processes for Co, Cu, Ni, Pt, W and four nitrides, with no silicide or aluminide among them. They were listed beforehand, but the model was then changed after runs on closely related cycles, and a few weren't calculated. In rev-vdW-DF2 it grew the metal in 13 of 15 that did (7 if every adsorbate crowds every other, and 4 in RPBE), though two of those were only a Cu precursor's own decomposition. The count stayed at 13 until more of nitrogen's steps were added, which made it 14, but that came after these results had been seen, so the gain is no test. It grew the metal in just 2 of 12 more that had been set aside as poorer tests. It grew a conducting nitride in 2 of 10 that did, and only from 450 °C. Of 28 that gave an oxide, another nitride or nothing, it wrongly grew the conductor in 11 (4 with that crowding), and nothing in 14. With O₂ or O₃ as the only co-reactant, all 12 processes of Co, Cu, Ni and W really gave oxides, but it gave the metal in 7. It was off by a mean 122 K (23% of the absolute temperature; +89 K with its sign) in 11 lowest reported temperatures of growth, most of all on the nitrides, against 79 K for guessing their median. In 11 temperatures of decomposition, many only bounds and none on Cu or Ni, it was off by 264 K (51%; +264 K), or 135 K (26%; +84 K) with graphite, against 66 K. Those figures count as 650 °C the 2 that didn't grow below that, and the 7 that didn't decompose (1 with graphite)."], "members": [{"member": "η₂-CuAl(001)", "note": "Any metal from the precursor by itself grows at this compound face's rates, though it would soon cover the face, so such growth may be false. The precursor's carbon has no sink in the model's main runs, so any that stays shuts the face, and limits the growth by assumption. A lack of deposition by the precursor alone, or a window's upper end, is therefore no sign that it's stable. In the other limit, if its carbon can also become graphite with no barrier, which may be too easy, the precursor alone still stops up to 650 °C in rev-vdW-DF2. Other residues, or fragments that don't reach bare C, can still shut the face, so that is no sign of stability either. Near or below the simulated amounts of O*, DFT's layers rebuild the face or react, so their saturation is unsure, and a real face may go on reacting.", "rev-vdW-DF2": 0.0, "r²SCAN+rVV10": 0.0, "optB88-vdW": 0.0, "RPBE": 0.0}, {"member": "θ-CuAl₂(001)", "note": "As the precursor lands, a ligand already lets go of much of its hold on the metal, so its binding includes that, and its first barriers aren't those of the whole molecule. Whether a search finds such a form is partly chance, and can make similar precursors' binding differ by over 2 eV. The precursor's carbon has no sink in the model's main runs, so any that stays shuts the face, and limits the growth by assumption. A lack of deposition by the precursor alone, or a window's upper end, is therefore no sign that it's stable. In the other limit, if its carbon can also become graphite with no barrier, which may be too easy, the precursor alone still stops up to 650 °C in rev-vdW-DF2. Other residues, or fragments that don't reach bare C, can still shut the face, so that is no sign of stability either. Near or below the simulated amounts of O*, DFT's layers rebuild the face or react, so their saturation is unsure, and a real face may go on reacting.", "rev-vdW-DF2": 0.0, "r²SCAN+rVV10": 0.0, "optB88-vdW": 0.0, "RPBE": 0.0}, {"member": "θ-CuAl₂(101)", "note": "Any metal from the precursor by itself grows at this compound face's rates, though it would soon cover the face, so such growth may be false. As the precursor lands, a ligand already lets go of much of its hold on the metal, so its binding includes that, and its first barriers aren't those of the whole molecule. Whether a search finds such a form is partly chance, and can make similar precursors' binding differ by over 2 eV. The precursor's carbon has no sink in the model's main runs, so any that stays shuts the face, and limits the growth by assumption. A lack of deposition by the precursor alone, or a window's upper end, is therefore no sign that it's stable. In the other limit, if its carbon can also become graphite with no barrier, which may be too easy, the precursor alone still stops up to 650 °C in rev-vdW-DF2. Other residues, or fragments that don't reach bare C, can still shut the face, so that is no sign of stability either. At 375 °C in optB88-vdW the cycles don't settle, but swing, and their mean is given. Such swings need the model's uniform layer, and may not be real. Near or below the simulated amounts of Cu* and O*, DFT's layers rebuild the face or react, so their saturation is unsure, and a real face may go on reacting.", "rev-vdW-DF2": 0.0, "r²SCAN+rVV10": 0.0, "optB88-vdW": 0.0, "RPBE": 0.0}], "agreement": {"margin": 25.0, "all methods but RPBE": {"on_each_member's_sign": {"agree": 0, "disagree": 0, "too_close_to_tell": 3}, "on_each_pair's_order": {"agree": 0, "disagree": 0, "too_close_to_tell": 3}}, "all methods": {"on_each_member's_sign": {"agree": 0, "disagree": 0, "too_close_to_tell": 3}, "on_each_pair's_order": {"agree": 0, "disagree": 0, "too_close_to_tell": 3}}, "r²SCAN+rVV10 against rev-vdW-DF2": {"on_each_member's_sign": {"agree": 0, "disagree": 0, "too_close_to_tell": 3}, "on_each_pair's_order": {"agree": 0, "disagree": 0, "too_close_to_tell": 3}, "mean_difference": 0.0, "mean_absolute_difference_as_percent_of_the_mean_size": null, "mean_absolute_difference_in_changes_between_members_as_percent_of_their_mean_size": null}, "optB88-vdW against rev-vdW-DF2": {"on_each_member's_sign": {"agree": 0, "disagree": 0, "too_close_to_tell": 3}, "on_each_pair's_order": {"agree": 0, "disagree": 0, "too_close_to_tell": 3}, "mean_difference": 0.0, "mean_absolute_difference_as_percent_of_the_mean_size": null, "mean_absolute_difference_in_changes_between_members_as_percent_of_their_mean_size": null}, "RPBE against rev-vdW-DF2": {"on_each_member's_sign": {"agree": 0, "disagree": 0, "too_close_to_tell": 3}, "on_each_pair's_order": {"agree": 0, "disagree": 0, "too_close_to_tell": 3}, "mean_difference": 0.0, "mean_absolute_difference_as_percent_of_the_mean_size": null, "mean_absolute_difference_in_changes_between_members_as_percent_of_their_mean_size": null}}}]}